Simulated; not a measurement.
{"series": "Wet etching by H₃O⁺ (hydrolysis), with 3 further water molecules: Ge–H, with H or SiH₃ on the centre", "what_changes": "the number of SiH₃ groups on the centre", "about": "These values are gathered from the members' own records, and the series may have further members that aren't given here. A pair of members is compared in the methods that have both. The methods disagree on it if two put it in opposite orders, each by more than any stated margin, and it's otherwise too close to tell if one is within that margin. Signs are counted likewise. A percentage is null where the mean size is within the margin. Agreement between methods doesn't show that they're right.", "quantities": [{"quantity": "the free-energy barrier at 25 °C, in kJ/mol, as the largest rise from the separate reactants, their complex or an intermediate", "methods_and_checks": ["Each cluster is a free molecule, whose name gives the bond that breaks after a dash, or as atoms 1 and 2 of its SMILES, and one step's rate isn't a film's etch rate. The functionals' values are def2-TZVPD single points by PySCF 2.15.1, in SMD water unless another continuum is named, on B3LYP-D4's structures, which a learned potential proposed, and with B3LYP-D4's vibrations. Any CCSD(T) is Psi4 1.11's DLPNO, with MP2's correction to the basis limit and ωB97M-V's solvation. The separate reactants are the cluster alone, and the etchant with its waters, each at 1 mol/L but for water, which is pure. Every method's barrier is along the path whose top is the lowest found by ωB97M-V, though it may start from a minimum beside that path, and every method's highest free energy is on that same path, which needn't be the lowest by the other methods. These calculations missed their check against measurements. ωB97M-V's barriers are 13 kJ/mol (17%) off on average for molecules in water, and order 49 of 53 clearly different pairs rightly, but its differences are about as far off as the measured ones are large. Against films' etch rates it's 27 kJ/mol (30%) off for Si, Ge and their compounds, and 44 (54%) too low for metals' oxides. It orders only 24 of 35 clear pairs of films rightly, and wrongly makes nitride faster than silica in dilute HF, and Ge slower than Si in H₂O₂.", "Water's own path also runs in such a bath, so a barrier above water's doesn't mean that this etchant slows the step."], "members": [{"member": "GeH₃–H", "note": "Direct.", "ωB97M-V": 144.4, "PBE0-D3(BJ)": 139.3, "r²SCAN-D4": 131.6, "LC-ωPBE-D3(BJ)": 150.4, "CCSD(T)": 154.8, "ωB97M-V in C-PCM": 147.5}, {"member": "GeH₂(SiH₃)–H", "note": "Direct.", "ωB97M-V": 147.9, "PBE0-D3(BJ)": 143.4, "r²SCAN-D4": 135.5, "LC-ωPBE-D3(BJ)": 154.2, "CCSD(T)": 157.5, "ωB97M-V in C-PCM": 148.7}, {"member": "GeH(SiH₃)₂–H", "note": "Direct.", "ωB97M-V": 148.3, "PBE0-D3(BJ)": 145.6, "r²SCAN-D4": 137.9, "LC-ωPBE-D3(BJ)": 154.3, "ωB97M-V in C-PCM": 148.9}, {"member": "Ge(SiH₃)₃–H", "note": "Direct.", "ωB97M-V": 151.1, "PBE0-D3(BJ)": 149.3, "r²SCAN-D4": 142.3, "LC-ωPBE-D3(BJ)": 156.5, "ωB97M-V in C-PCM": 152.8}], "agreement": {"margin": 4.0, "all methods": {"on_each_member's_sign": {"agree": 4, "disagree": 0}, "on_each_pair's_order": {"agree": 1, "disagree": 0, "too_close_to_tell": 5}}, "PBE0-D3(BJ) against ωB97M-V": {"on_each_member's_sign": {"agree": 4, "disagree": 0}, "on_each_pair's_order": {"agree": 1, "disagree": 0, "too_close_to_tell": 5}, "mean_difference": -3.52, "mean_absolute_difference_as_percent_of_the_mean_size": 2.4, "mean_absolute_difference_in_changes_between_members_as_percent_of_their_mean_size": null}, "r²SCAN-D4 against ωB97M-V": {"on_each_member's_sign": {"agree": 4, "disagree": 0}, "on_each_pair's_order": {"agree": 1, "disagree": 0, "too_close_to_tell": 5}, "mean_difference": -11.1, "mean_absolute_difference_as_percent_of_the_mean_size": 7.5, "mean_absolute_difference_in_changes_between_members_as_percent_of_their_mean_size": null}, "LC-ωPBE-D3(BJ) against ωB97M-V": {"on_each_member's_sign": {"agree": 4, "disagree": 0}, "on_each_pair's_order": {"agree": 1, "disagree": 0, "too_close_to_tell": 5}, "mean_difference": 5.92, "mean_absolute_difference_as_percent_of_the_mean_size": 4.0, "mean_absolute_difference_in_changes_between_members_as_percent_of_their_mean_size": null}, "ωB97M-V in C-PCM against ωB97M-V": {"on_each_member's_sign": {"agree": 4, "disagree": 0}, "on_each_pair's_order": {"agree": 1, "disagree": 0, "too_close_to_tell": 5}, "mean_difference": 1.55, "mean_absolute_difference_as_percent_of_the_mean_size": 1.0, "mean_absolute_difference_in_changes_between_members_as_percent_of_their_mean_size": null}, "CCSD(T) against ωB97M-V": {"on_each_member's_sign": {"agree": 2, "disagree": 0}, "on_each_pair's_order": {"agree": 0, "disagree": 0, "too_close_to_tell": 1}, "mean_difference": 10.0, "mean_absolute_difference_as_percent_of_the_mean_size": 6.8, "mean_absolute_difference_in_changes_between_members_as_percent_of_their_mean_size": null}}}, {"quantity": "the path's highest free energy above the separate reactants at 25 °C, in kJ/mol", "methods_and_checks": ["Each cluster is a free molecule, whose name gives the bond that breaks after a dash, or as atoms 1 and 2 of its SMILES, and one step's rate isn't a film's etch rate. The functionals' values are def2-TZVPD single points by PySCF 2.15.1, in SMD water unless another continuum is named, on B3LYP-D4's structures, which a learned potential proposed, and with B3LYP-D4's vibrations. Any CCSD(T) is Psi4 1.11's DLPNO, with MP2's correction to the basis limit and ωB97M-V's solvation. The separate reactants are the cluster alone, and the etchant with its waters, each at 1 mol/L but for water, which is pure. Every method's barrier is along the path whose top is the lowest found by ωB97M-V, though it may start from a minimum beside that path, and every method's highest free energy is on that same path, which needn't be the lowest by the other methods. These calculations missed their check against measurements. ωB97M-V's barriers are 13 kJ/mol (17%) off on average for molecules in water, and order 49 of 53 clearly different pairs rightly, but its differences are about as far off as the measured ones are large. Against films' etch rates it's 27 kJ/mol (30%) off for Si, Ge and their compounds, and 44 (54%) too low for metals' oxides. It orders only 24 of 35 clear pairs of films rightly, and wrongly makes nitride faster than silica in dilute HF, and Ge slower than Si in H₂O₂.", "Water's own path also runs in such a bath, so a barrier above water's doesn't mean that this etchant slows the step."], "members": [{"member": "GeH₃–H", "ωB97M-V": 144.4, "PBE0-D3(BJ)": 139.3, "r²SCAN-D4": 131.6, "LC-ωPBE-D3(BJ)": 150.4, "CCSD(T)": 154.8, "ωB97M-V in C-PCM": 147.5}, {"member": "GeH₂(SiH₃)–H", "ωB97M-V": 147.9, "PBE0-D3(BJ)": 143.4, "r²SCAN-D4": 135.5, "LC-ωPBE-D3(BJ)": 154.2, "CCSD(T)": 157.5, "ωB97M-V in C-PCM": 148.7}, {"member": "GeH(SiH₃)₂–H", "ωB97M-V": 148.3, "PBE0-D3(BJ)": 145.6, "r²SCAN-D4": 137.9, "LC-ωPBE-D3(BJ)": 154.3, "ωB97M-V in C-PCM": 148.9}, {"member": "Ge(SiH₃)₃–H", "ωB97M-V": 151.1, "PBE0-D3(BJ)": 149.3, "r²SCAN-D4": 142.3, "LC-ωPBE-D3(BJ)": 156.5, "ωB97M-V in C-PCM": 152.8}], "agreement": {"margin": 4.0, "all methods": {"on_each_member's_sign": {"agree": 4, "disagree": 0}, "on_each_pair's_order": {"agree": 1, "disagree": 0, "too_close_to_tell": 5}}, "PBE0-D3(BJ) against ωB97M-V": {"on_each_member's_sign": {"agree": 4, "disagree": 0}, "on_each_pair's_order": {"agree": 1, "disagree": 0, "too_close_to_tell": 5}, "mean_difference": -3.52, "mean_absolute_difference_as_percent_of_the_mean_size": 2.4, "mean_absolute_difference_in_changes_between_members_as_percent_of_their_mean_size": null}, "r²SCAN-D4 against ωB97M-V": {"on_each_member's_sign": {"agree": 4, "disagree": 0}, "on_each_pair's_order": {"agree": 1, "disagree": 0, "too_close_to_tell": 5}, "mean_difference": -11.1, "mean_absolute_difference_as_percent_of_the_mean_size": 7.5, "mean_absolute_difference_in_changes_between_members_as_percent_of_their_mean_size": null}, "LC-ωPBE-D3(BJ) against ωB97M-V": {"on_each_member's_sign": {"agree": 4, "disagree": 0}, "on_each_pair's_order": {"agree": 1, "disagree": 0, "too_close_to_tell": 5}, "mean_difference": 5.92, "mean_absolute_difference_as_percent_of_the_mean_size": 4.0, "mean_absolute_difference_in_changes_between_members_as_percent_of_their_mean_size": null}, "ωB97M-V in C-PCM against ωB97M-V": {"on_each_member's_sign": {"agree": 4, "disagree": 0}, "on_each_pair's_order": {"agree": 1, "disagree": 0, "too_close_to_tell": 5}, "mean_difference": 1.55, "mean_absolute_difference_as_percent_of_the_mean_size": 1.0, "mean_absolute_difference_in_changes_between_members_as_percent_of_their_mean_size": null}, "CCSD(T) against ωB97M-V": {"on_each_member's_sign": {"agree": 2, "disagree": 0}, "on_each_pair's_order": {"agree": 0, "disagree": 0, "too_close_to_tell": 1}, "mean_difference": 10.0, "mean_absolute_difference_as_percent_of_the_mean_size": 6.8, "mean_absolute_difference_in_changes_between_members_as_percent_of_their_mean_size": null}}}]}